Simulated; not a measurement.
{"formula": "Fr2NaDyBr6", "space_group": "Fm-3m", "property": "effective masses", "method": {"name": "r²SCAN+rVV10 without spin–orbit coupling or phonons, as the bare bands' conductivity masses, averaged over each edge's carriers at 300 K", "program": "Our DFT code and BoltzTraP2 26.3.1", "known_error": "We have no test with 4f electrons in the core, and in our tests against HSE06 with spin–orbit coupling, r²SCAN's mean masses were 8% off for the electrons of 12 semiconductors and 13% off for the holes of nine, which were mostly too light."}, "notes": ["The distance to the next band is the least at one k-point, among the states within 0.1 eV of the edge.", "Spin–orbit coupling on its heavy atoms can change the masses markedly.", "Real 4f levels, which are left out, can lie within the gap, and then take the place of a band edge.", "Spin–orbit coupling splits a degenerate valence top, and in our tests on nine cubic crystals made the holes' density-of-states mass 1.8 times lighter.", "The remaining notes are on the crystal's structure and ground state.", "Nearly all the compounds of Fr from which the hull is built are copies of like elements' compounds, so a missing competing phase is likelier than usual.", "Dy is calculated as trivalent, with its 4f electrons held in the core, so their moment and levels are left out. Its PAW file is pslibrary's, regenerated with an added f projector that was set by agreement with VASP.", "The gap in r²SCAN+rVV10 is usually too narrow, but the 4f levels that are left out, above all Pr's and Tb's, can really lie inside a wide gap, and make the real one narrower still.", "With spin–orbit coupling a gap in r²SCAN+rVV10 is usually too narrow, so it needn't be nearer the real one than the gap without.", "The ground state's values with spin–orbit coupling are our DFT code's without it, plus the changes that VASP finds in r²SCAN, since our DFT code can't add it with our PAW files that hold 4f electrons in the core."], "caution": "The crystal's structure or ground state is in some doubt; see the notes after the results.", "values": {"electron_mass_mₑ": 1.6, "electron_density_of_states_mass_mₑ": 4.2, "effective_density_of_conduction_states_at_300_K_per_cm3": 2.1e+20, "conduction_bottom_at": "Γ", "distance_to_the_next_conduction_band_eV": 0.0, "hole_mass_mₑ": 1.9, "hole_density_of_states_mass_mₑ": 7.3, "effective_density_of_valence_states_at_300_K_per_cm3": 5e+20, "valence_top_at": "Γ", "distance_to_the_next_valence_band_eV": 0.0}, "structure": {"cell": {"a": 11.25}, "sites": [["Fr", "8c", 0.25, 0.25, 0.25], ["Na", "4a", 0, 0, 0], ["Dy", "4b", 0.5, 0.5, 0.5], ["Br", "24e", 0.254, 0, 0]], "relaxed_in": "r²SCAN+rVV10", "starting_structure": "a guess, made by putting other elements into another crystal's structure, with its cell estimated from like compounds, by learned potentials and a fit to DFT's volumes"}, "ground_state": {"method": "r²SCAN+rVV10", "program": "our DFT code", "energy_above_hull_meV_per_atom": 0, "magnetic_order_without_4f_moments": "none"}, "notes_on_the_results": {"notes": ["Three bands meet at the conduction bottom, to within 5 meV.", "Three bands meet at the valence top, to within 5 meV.", "The remaining notes are on the crystal's structure and ground state.", "The ground state's band edges weren't searched for again with spin–orbit coupling, so its gap with that may be too wide."]}, "run_times": {"this_property": ["Our DFT code, r²SCAN+rVV10 single point with band energies, 3 runs (10 atoms, 3×3×3 k-mesh): from 19 s (bands at 1 k-point) to 41 s (bands at 16 k-points) on 4 vCPUs (Intel Xeon), summing to 97 s.", "Our DFT code, r²SCAN+rVV10 single point with band energies, 4 runs (10 atoms, 3×3×3 k-mesh): from 15 s (bands at 76 k-points) to 34 s (bands at 320 k-points) on 16 vCPUs (Intel Xeon), summing to 1.8 min.", "BoltzTraP2, band interpolation and Boltzmann transport (10 atoms, 10 bands, 254 irreducible k-points): 10 s on 4 vCPUs (AMD EPYC).", "Together these used 35 vCPU-minutes."]}}